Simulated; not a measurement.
{"subject": "Diffusion of Zr along the coincidence interface of Mo(001) with TiN(001)", "series": ["Solutes and the host's own atoms diffusing along the coincidence interface of Mo(001) with TiN(001), in which the moving element changes", "Diffusion of Zr along interfaces of Mo (bcc), in which the liner or cap changes"], "method": "Plane-wave PAW r²SCAN, at a cutoff of 510 eV, with no spin–orbit coupling, zero-point energy, tunnelling or entropy. The periodic cell has 146 sites and one defect, 8.9 Å from its images. Its size is fixed, as are the atoms at its second interface, 15.0 Å away through the Mo and 8.6 Å on the other side. The perfect crystal's cell has 128 sites, and meshes that are about as dense. A learned potential proposed the defect's forms and the hops between them, some of several atoms at once, from 4.5 Å into the Mo, where heights are negative, to 1.0 Å beyond the interface. The guest wasn't tried on the sites of the TiN or inside that, where it may lie lower. An optimiser of ours then relaxed on r²SCAN's forces the forms that might be lowest, and the forms and saddles of the lowest routes, aiming at 0.03 eV/Å, on 5 k-points and with a Gaussian smearing of 0.25 eV. Those runs had no spin. Hops in which atoms pass from site to site in a ring round the cell were left out. Each relaxed hop was traced from end to end, in steps that move no atom by more than about 1 Å, so a short one may have no points but its ends and its top. No frequencies were calculated. Each energy is a single point on 33 k-points, with a search for lower electronic states, extrapolated from a smearing of 0.15 eV. There the program solves a few k-points and interpolates to the rest, and the search's trials take a coarser mesh. The other methods are such single points on r²SCAN's deciding structures, on 33 k-points, scaled to their own volume of Mo: PBEsol (480 eV, lengths × 0.9932) and RPBE (480 eV, lengths × 1.008). Lengths, charges and moments are r²SCAN's. A route is a chain of hops that carries Zr on without end, at least partly along the named direction, and its migration barrier is its highest point over that defect's lowest form. A guest and its vacancy or extra atom travel together, within about half the cell's width, so routes on which they part are left out. Each activation energy counts from the lowest state in its own cell, so where the interface binds the mover it can have a higher one than the crystal and still carry more. An activation energy adds the cost of forming that defect from the lowest state of Zr in the same cell, with the host's atoms taken from or given to the perfect crystal.", "known_errors": "In random cases without a gap, a second search, twice as hard and on another potential, changed the easiest direction's value by 0.03 eV on average (2% of the mean value), and by over 0.1 eV in 4 of 32, and the other direction's by 0.02 eV on average (1% of the mean value), and by over 0.1 eV in 3 of 32. In tests, mostly of metals' grain boundaries, a new search in a cell of about twice the area changed the easiest direction's value by 0.15 eV on average (8% of the mean value), and by over 0.1 eV in 7 of 12, and the other direction's by 0.13 eV on average (6% of the mean value), and by over 0.1 eV in 3 of 11. One ordered boundary or interface at 0 K isn't a real one, which is more disordered and has many routes.", "lab_check": "This sort missed its lab check, of activation energies along wires' interfaces. Differences between liners or caps were off by 0.39 eV, or 128% of their measured size. Real liners and caps are often amorphous, and ours are crystals.", "clean_interface": {"method": "r²SCAN", "surface_cells_of_wire_and_partner": [8, 9], "angle_between_their_shortest_lattice_vectors_deg": 45.0, "wire_strain_percent": 0, "partner_principal_strains_percent": [-0.7, -0.7], "wire_thickness_A": 15.0, "partner_thickness_A": 8.7, "wire_atoms_in_a_full_layer": 8, "wire_atoms_added_at_the_interface": 2, "wires_outer_layers": [{"atoms": 10, "spacing_from_the_partners_first_layer_A": 2.23}], "pairs_across_the_interface": {"Mo-N": {"shortest_A": 2.03, "within_2.7_A": {"pairs_per_nm2": 11.3, "mean_A": 2.19}}, "Mo-Ti": {"shortest_A": 2.56, "within_3.77_A": {"pairs_per_nm2": 46.6, "mean_A": 3.04}}}, "work_of_separation_J_m2": 2.38, "parted_face": "The faces keep the interface's own arrangement or number of atoms, so they aren't both perfect.", "work_of_adhesion_against_a_perfect_face_J_m2": 2.26, "work_of_parting_one_layer_within_the_wire_J_m2": 4.89, "found_by": "learned potentials' searches over translations and the number of the wire's atoms, with the lowest forms relaxed in r²SCAN. The orientation and termination were chosen, and the interface was kept sharp."}, "in_the_perfect_crystal": [{"defect": "Zr on a site", "searched": {"PET-MAD": {"starts": 5, "forms": 1}, "r²SCAN": {"forms": 1}}, "forms": [{"form": "A", "Zr": {"neighbours_A": {"Mo": [2.78, 2.78, 2.78, 2.78, 2.78, 2.78, 2.78, 2.78, 3.17, 3.17, 3.17, 3.17, 3.17, 3.17]}, "next_atom_beyond_those_A": 4.46, "Voronoi_volume_A3": 16.4, "from_the_nearest_Mo_site_A": 0.0, "Bader_charge_e": 1.2}, "over_the_lowest_form_eV": {"r²SCAN": 0.0}}], "lowest_form_over_the_lowest_state_of_Zr_here_eV": {"r²SCAN": 0.0, "PBEsol": 0.0, "RPBE": 0.0}}, {"defect": "Zr in place of Mo, with one Mo vacancy", "searched": {"PET-MAD": {"starts": 25, "forms": 6, "paths": 12}, "r²SCAN": {"forms": 2, "paths": 2}}, "forms": [{"form": "A", "Zr": {"neighbours_A": {"Mo": [2.75, 2.75, 2.75, 2.84, 2.84, 2.84, 2.96, 3.08, 3.08, 3.08, 3.27, 3.27, 3.27]}, "next_atom_beyond_those_A": 4.24, "Voronoi_volume_A3": 18.7, "from_the_nearest_Mo_site_A": 0.23, "Bader_charge_e": 1.25}, "emptiest_Mo_site_before_it_was_emptied": {"neighbours_A": {"Mo": [2.73, 2.73, 2.73, 2.73, 2.73, 2.73, 2.73, 2.73, 3.15, 3.15, 3.15, 3.15, 3.15, 3.15]}, "next_atom_beyond_those_A": 4.46, "Voronoi_volume_A3": 15.6}, "nearest_atom_to_that_site_now_A": 2.5, "Zr_to_that_A": 2.5, "over_the_lowest_form_eV": {"r²SCAN": 0.0}}, {"form": "B", "Zr": {"neighbours_A": {"Mo": [2.78, 2.78, 2.78, 2.78, 2.78, 2.78, 2.79, 2.79, 3.16, 3.16, 3.16, 3.16, 3.18, 3.18]}, "next_atom_beyond_those_A": 4.45, "Voronoi_volume_A3": 16.4, "from_the_nearest_Mo_site_A": 0.02, "Bader_charge_e": 1.2}, "emptiest_Mo_site_before_it_was_emptied": {"neighbours_A": {"Mo": [2.73, 2.73, 2.73, 2.73, 2.73, 2.73, 2.73, 2.73, 3.15, 3.15, 3.15, 3.15, 3.15, 3.15]}, "next_atom_beyond_those_A": 4.46, "Voronoi_volume_A3": 15.6}, "nearest_atom_to_that_site_now_A": 2.68, "Zr_to_that_A": 4.44, "over_the_lowest_form_eV": {"r²SCAN": 0.21}}], "lowest_form_over_the_lowest_state_of_Zr_here_eV": {"r²SCAN": 2.87, "PBEsol": 2.82, "RPBE": 2.6}, "main_hops": [{"hop": 1, "between_forms": ["A", "A"], "atoms_that_move_A": [["Zr", 2.28]], "Zr_at_the_top": {"neighbours_A": {"Mo": [2.74, 2.74, 2.74, 2.74, 2.74, 2.74]}, "next_atom_beyond_those_A": 3.4, "Voronoi_volume_A3": 20.4, "Bader_charge_e": 1.22}, "top_over_its_two_ends_eV": {"r²SCAN": [0.74, 0.74]}, "top_over_the_lowest_form_eV": {"r²SCAN": 0.74}}, {"hop": 2, "between_forms": ["A", "B"], "atoms_that_move_A": [["Mo", 2.65]], "Mo_at_the_top": {"neighbours_A": {"Mo": [2.64, 2.67, 2.67, 2.72, 2.72, 2.75, 3.17, 3.17], "Zr": [3.13]}, "next_atom_beyond_those_A": 3.62, "Voronoi_volume_A3": 19.3, "Bader_charge_e": 0.05}, "top_over_its_two_ends_eV": {"r²SCAN": [1.47, 1.26]}, "top_over_the_lowest_form_eV": {"r²SCAN": 1.47}}], "lowest_route_in_any_direction": {"hops_in_a_repeat": 7, "repeat_A": 2.74, "highest_hop": 2, "migration_barrier_eV": {"r²SCAN": 1.47, "PBEsol": 1.35, "RPBE": 1.3}}}, {"defect": "Zr as an interstitial, or on a site beside an interstitial Mo atom", "not_calculated": "The learned potential put this defect's forms, and any routes that it found, over 1 eV above another's."}], "at_the_interface": [{"defect": "Zr on a site", "searched": {"PET-MAD": {"starts": 29, "forms": 14}, "r²SCAN": {"forms": 1}}, "forms": [{"form": "A", "Zr": {"height_A": -1.22, "neighbours_A": {"N": [2.35]}, "next_atom_beyond_those_A": 2.88, "Voronoi_volume_A3": 18.6, "from_the_nearest_Mo_site_A": 0.06, "Bader_charge_e": 1.46}, "over_the_lowest_form_eV": {"r²SCAN": 0.0}}], "lowest_form_over_the_lowest_state_of_Zr_here_eV": {"r²SCAN": 0.0, "PBEsol": 0.0, "RPBE": 0.0}}, {"defect": "Zr in place of Mo, with one Mo vacancy", "searched": {"PET-MAD": {"starts": 197, "forms": 188, "paths": 344}, "r²SCAN": {"forms": 27, "paths": 18, "further_tops_looked_at": 10}}, "forms": [{"form": "A", "Zr": {"height_A": -1.21, "neighbours_A": {"N": [2.34]}, "next_atom_beyond_those_A": 2.88, "Voronoi_volume_A3": 18.6, "from_the_nearest_Mo_site_A": 0.07, "Bader_charge_e": 1.45}, "emptiest_Mo_site_before_it_was_emptied": {"height_A": -1.83, "neighbours_A": {"Ti": [2.56], "Mo": [2.6, 2.61, 2.61, 2.61, 2.74, 2.86, 2.86, 2.86, 2.86]}, "next_atom_beyond_those_A": 3.54, "Voronoi_volume_A3": 15.3}, "nearest_atom_to_that_site_now_A": 2.47, "Zr_to_that_A": 6.32, "over_the_lowest_form_eV": {"r²SCAN": 0.0}}, {"form": "B", "Zr": {"height_A": -1.11, "neighbours_A": {"N": [2.64, 2.65], "Ti": [2.8, 2.8], "Mo": [2.9, 2.9, 2.92, 2.92, 3.11, 3.11, 3.12, 3.12, 3.36]}, "next_atom_beyond_those_A": 3.92, "Voronoi_volume_A3": 17.8, "from_the_nearest_Mo_site_A": 1.32, "Bader_charge_e": 1.12}, "emptiest_Mo_site_before_it_was_emptied": {"height_A": -0.82, "neighbours_A": {"N": [2.04]}, "next_atom_beyond_those_A": 2.52, "Voronoi_volume_A3": 15.1}, "nearest_atom_to_that_site_now_A": 1.34, "Zr_to_that_A": 1.34, "over_the_lowest_form_eV": {"r²SCAN": 1.14}}, {"form": "C", "Zr": {"height_A": -0.98, "neighbours_A": {"N": [2.18], "Mo": [2.54, 2.68, 2.77, 2.77], "Ti": [2.93, 2.93]}, "next_atom_beyond_those_A": 3.14, "Voronoi_volume_A3": 16.8, "from_the_nearest_Mo_site_A": 0.2, "Bader_charge_e": 1.09}, "emptiest_Mo_site_before_it_was_emptied": {"height_A": -1.83, "neighbours_A": {"Ti": [2.56], "Mo": [2.6, 2.61, 2.61, 2.61, 2.74, 2.86, 2.86, 2.86, 2.86]}, "next_atom_beyond_those_A": 3.54, "Voronoi_volume_A3": 15.3}, "nearest_atom_to_that_site_now_A": 2.48, "Zr_to_that_A": 4.69, "over_the_lowest_form_eV": {"r²SCAN": 1.84}}], "lowest_form_over_the_lowest_state_of_Zr_here_eV": {"r²SCAN": 0.28, "PBEsol": 0.34, "RPBE": 0.24}, "main_hops": [{"hop": 1, "between_forms": ["B", "C"], "atoms_that_move_A": [["Mo", 2.72], ["Mo", 2.5], ["Zr", 1.21]], "Zr_at_the_top": {"height_A": -1.13, "neighbours_A": {"N": [2.44, 2.81], "Mo": [2.68, 2.84, 2.89, 2.98, 3.0, 3.03], "Ti": [2.78, 2.89]}, "next_atom_beyond_those_A": 3.27, "Voronoi_volume_A3": 17.6, "Bader_charge_e": 1.17}, "top_over_its_two_ends_eV": {"r²SCAN": [1.66, 0.97]}, "top_over_the_lowest_form_eV": {"r²SCAN": 2.81}}], "lowest_route_along_[010]": {"hops_in_a_repeat": 14, "repeat_A": {"[010]": 6.3, "[-100]": 6.3}, "highest_hop": 1, "migration_barrier_eV": {"r²SCAN": 2.81, "PBEsol": 2.67, "RPBE": 2.65}}, "lowest_route_along_[-100]": {"hops_in_a_repeat": 14, "repeat_A": {"[010]": 6.3, "[-100]": 6.3}, "highest_hop": 1, "migration_barrier_eV": {"r²SCAN": 2.81, "PBEsol": 2.67, "RPBE": 2.65}}}, {"defect": "Zr as an interstitial, or on a site beside an interstitial Mo atom", "not_calculated": "The learned potential put this defect's forms, and any routes that it found, over 1 eV above another's."}], "result": {"in the perfect crystal": {"carried_in_r²SCAN_by": "Zr in place of Mo, with one Mo vacancy", "activation_energy_eV": {"r²SCAN": 4.34, "PBEsol": 4.18, "RPBE": 3.9}}, "along [010]": {"carried_in_r²SCAN_by": "Zr in place of Mo, with one Mo vacancy", "activation_energy_eV": {"r²SCAN": 3.09, "PBEsol": 3.01, "RPBE": 2.89}}, "along [-100]": {"carried_in_r²SCAN_by": "Zr in place of Mo, with one Mo vacancy", "activation_energy_eV": {"r²SCAN": 3.09, "PBEsol": 3.01, "RPBE": 2.89}}, "segregation_energy_eV_negative_if_bound": {"r²SCAN": -1.54, "PBEsol": -1.47, "RPBE": -1.41}, "easiest_top_over_the_lowest_state_in_the_perfect_crystal_eV": {"r²SCAN": 1.55, "PBEsol": 1.54, "RPBE": 1.48}, "easiest_direction_less_the_perfect_crystal_eV": {"r²SCAN": -1.25, "PBEsol": -1.16, "RPBE": -1.01}, "agreement": "The methods agree on the sign. In r²SCAN, PBEsol and RPBE the activation energy is lower along the interface. They span 0.24 eV, or 19% of the largest.", "with_the_segregation_energy_counted": {"about": "That difference plus the segregation energy is the change in the activation energy of the flux of Zr, while it's dilute and in equilibrium with the perfect crystal. A strongly bound one soon fills its sites, and then gains less.", "easiest_direction_less_the_perfect_crystal_eV": {"r²SCAN": -2.79, "PBEsol": -2.63, "RPBE": -2.42}, "agreement": "The methods agree on the sign. In r²SCAN, PBEsol and RPBE that flux has a lower activation energy along the interface. They span 0.37 eV, or 13% of the largest."}, "log10_rates": {"about": "The common logarithm of (kT/h) exp(−E/kT), per second, with that activation energy as E. The prefactor is assumed, and entropies and correlation are left out, so it may be off by a few powers of ten.", "at_100_C": {"easiest direction": {"r²SCAN": -28.8, "PBEsol": -27.8, "RPBE": -26.1, "spread": 2.7}, "perfect crystal": {"r²SCAN": -45.7, "PBEsol": -43.6, "RPBE": -39.8, "spread": 5.9}}, "at_400_C": {"easiest direction": {"r²SCAN": -10.0, "PBEsol": -9.4, "RPBE": -8.5, "spread": 1.5}, "perfect crystal": {"r²SCAN": -19.3, "PBEsol": -18.1, "RPBE": -16.1, "spread": 3.2}}}}, "structures": {"of": "Zr in place of Mo, with one Mo vacancy, at the interface, relaxed in r²SCAN", "cell_A": [[6.3013, 6.3013, 0.0], [-6.3013, 6.3013, 0.0], [-0.3913, -0.3913, 23.6406]], "interface_at_z_A": 11.82, "symbols": "Ti N Ti N Ti N Ti N Ti N Ti N Ti N Ti N Ti N Mo Mo Mo Mo Mo Mo Mo Mo Ti N Ti N Ti N Ti N Ti N Ti N Ti N Ti N Ti N Ti N Ti N Ti N Ti N Ti N Ti N Ti N Ti N Ti N Ti N Ti N Ti N Ti N Ti N Ti N Ti N Ti N Ti N Mo Mo Mo Mo Mo Mo Mo Mo Mo Mo Mo Mo Mo Mo Mo Mo Mo Mo Mo Mo Mo Mo Mo Mo Mo Mo Mo Mo Mo Mo Mo Mo Mo Mo Mo Mo Mo Mo Mo Mo Mo Mo Mo Mo Mo Mo Mo Mo Mo Mo Mo Mo Mo Mo Mo Mo Mo Mo Mo Mo Mo Mo Mo Mo Zr", "lowest_form_A": [[6.43, -4.07, 19.22], [6.33, -6.25, 19.46], [2.11, 0.07, 19.35], [2.19, -2.01, 19.34], [4.27, -2.09, 19.35], [4.25, -4.17, 19.46], [10.57, 0.07, 19.35], [10.54, -2.02, 19.36], [6.41, 4.2, 19.25], [6.34, 2.15, 19.35], [8.4, 2.21, 19.25], [8.48, 0.04, 19.36], [8.42, -2.08, 19.26], [2.19, 2.15, 19.35], [4.27, 2.18, 19.27], [4.27, 0.07, 19.15], [6.38, 0.07, 19.27], [6.35, -2.0, 19.35], [5.86, 5.15, 21.56], [5.78, -4.72, 21.58], [9.35, 1.66, 21.56], [2.71, -1.48, 21.5], [2.71, 1.81, 21.5], [9.28, -1.22, 21.51], [6.01, -1.49, 21.5], [6.02, 1.83, 21.51], [6.36, 2.16, 12.84], [6.36, 0.04, 12.75], [8.4, 0.12, 12.98], [8.47, -2.03, 13.03], [4.32, 4.2, 12.98], [4.24, 2.16, 12.75], [4.32, 0.12, 12.97], [4.25, -2.03, 13.02], [6.36, -2.08, 13.0], [6.36, -4.14, 12.94], [8.42, -4.14, 13.0], [2.16, 0.05, 13.02], [2.09, -2.11, 12.98], [8.48, 2.16, 12.77], [4.3, -4.14, 13.0], [10.55, 0.05, 13.04], [6.36, -6.2, 13.0], [6.36, 4.28, 12.77], [6.36, 0.07, 15.02], [6.36, -2.03, 15.08], [8.46, -2.04, 15.06], [2.17, 2.16, 15.08], [4.27, 2.16, 15.02], [4.26, 0.06, 15.04], [4.25, -2.04, 15.04], [4.25, -4.14, 15.09], [6.36, -4.14, 15.11], [0.06, 0.05, 15.1], [2.16, 0.05, 15.04], [2.16, -2.04, 15.06], [8.45, 2.16, 15.04], [8.46, 0.06, 15.06], [10.56, 0.06, 15.06], [10.56, -2.04, 15.06], [6.36, 4.25, 15.04], [6.36, 2.16, 14.96], [6.34, -2.02, 17.2], [6.36, -4.14, 17.19], [2.18, 2.14, 17.2], [2.15, 0.06, 17.2], [4.25, 0.05, 17.19], [4.26, -2.05, 17.2], [4.25, -4.16, 17.25], [10.56, 0.06, 17.22], [6.34, -6.25, 17.25], [6.36, 4.26, 17.17], [2.17, -2.02, 17.19], [8.46, 2.16, 17.17], [8.49, 0.06, 17.21], [8.46, -2.04, 17.18], [10.56, -2.01, 17.21], [4.26, 2.17, 17.17], [6.35, 2.15, 17.16], [6.36, 0.06, 17.17], [1.26, 0.19, 23.03], [7.54, -2.96, 22.99], [4.39, -2.93, 23.03], [4.39, 0.19, 22.95], [4.39, 3.32, 22.99], [10.68, 0.19, 23.18], [7.52, 0.2, 22.99], [7.53, 3.33, 23.0], [3.22, 2.16, 0.98], [9.49, -1.0, 0.99], [6.36, -0.98, 0.98], [6.35, 2.15, 0.99], [6.36, 5.29, 1.0], [6.37, -4.13, 1.0], [9.49, 2.17, 1.0], [3.21, -0.99, 0.99], [4.78, 3.72, 2.54], [11.08, 0.58, 2.58], [7.92, 0.58, 2.54], [7.93, 3.73, 2.54], [1.64, 0.58, 2.53], [7.93, -2.57, 2.52], [4.78, -2.56, 2.53], [4.78, 0.58, 2.52], [9.5, 2.16, 4.15], [3.21, -0.99, 4.17], [6.36, 5.3, 4.15], [6.36, -4.14, 4.13], [6.36, -0.98, 4.14], [6.36, 2.16, 4.17], [3.21, 2.16, 4.14], [9.51, -1.0, 4.17], [4.77, -2.56, 5.67], [4.79, 0.59, 5.72], [1.64, 0.57, 5.67], [7.94, -2.56, 5.67], [7.93, 0.59, 5.72], [7.93, 3.73, 5.72], [4.79, 3.73, 5.72], [11.07, 0.57, 5.69], [6.36, -0.94, 7.3], [6.36, 2.16, 7.34], [3.26, 2.16, 7.29], [9.51, -0.99, 7.35], [9.46, 2.16, 7.3], [3.21, -0.99, 7.35], [6.36, 5.26, 7.3], [6.36, -4.14, 7.22], [7.94, 0.57, 8.93], [7.94, 3.74, 8.93], [4.77, 3.74, 8.93], [11.13, 0.63, 8.69], [4.84, -2.62, 8.69], [4.77, 0.57, 8.93], [1.58, 0.64, 8.69], [7.88, -2.62, 8.69], [9.15, 2.16, 10.61], [2.29, -0.08, 11.0], [6.36, 4.95, 10.61], [6.36, -0.64, 10.61], [3.56, 2.16, 10.6], [10.42, -0.08, 11.0], [4.12, -1.91, 11.0], [8.6, -1.9, 11.0], [6.36, -4.14, 10.61]], "top_of_the_easiest_route_A": [[6.43, -4.07, 19.22], [6.33, -6.25, 19.46], [2.11, 0.07, 19.35], [2.19, -2.01, 19.34], [4.27, -2.09, 19.35], [4.25, -4.17, 19.46], [10.57, 0.07, 19.35], [10.54, -2.02, 19.36], [6.41, 4.2, 19.25], [6.34, 2.15, 19.35], [8.4, 2.21, 19.25], [8.48, 0.04, 19.36], [8.42, -2.08, 19.26], [2.19, 2.15, 19.35], [4.27, 2.18, 19.27], [4.27, 0.07, 19.15], [6.38, 0.07, 19.27], [6.35, -2.0, 19.35], [5.86, 5.15, 21.56], [5.78, -4.72, 21.58], [9.35, 1.66, 21.56], [2.71, -1.48, 21.5], [2.71, 1.81, 21.5], [9.28, -1.22, 21.51], [6.01, -1.49, 21.5], [6.02, 1.83, 21.51], [6.25, 2.17, 12.91], [6.31, 0.04, 12.84], [8.38, 0.14, 13.01], [8.48, -1.96, 12.92], [4.28, 4.23, 13.03], [4.21, 2.17, 12.79], [4.28, 0.08, 12.96], [4.21, -2.02, 13.0], [6.38, -2.05, 12.93], [6.36, -4.09, 12.88], [8.44, -4.06, 12.95], [2.11, 0.09, 13.01], [2.03, -2.06, 13.01], [8.37, 2.2, 13.03], [4.21, -4.05, 13.01], [10.47, 0.14, 12.76], [6.25, -6.14, 12.91], [6.29, 4.33, 12.85], [6.33, 0.07, 15.04], [6.34, -2.01, 15.04], [8.45, -2.0, 15.06], [2.14, 2.19, 15.05], [4.23, 2.18, 15.02], [4.23, 0.08, 15.03], [4.23, -2.02, 15.04], [4.23, -4.12, 15.09], [6.35, -4.11, 15.08], [0.02, 0.09, 15.05], [2.11, 0.09, 15.02], [2.12, -2.01, 15.08], [8.4, 2.19, 15.08], [8.43, 0.09, 15.07], [10.53, 0.09, 15.04], [10.54, -2.01, 15.07], [6.33, 4.3, 15.06], [6.32, 2.18, 15.04], [6.33, -2.01, 17.19], [6.35, -4.13, 17.17], [2.16, 2.16, 17.19], [2.13, 0.07, 17.2], [4.23, 0.06, 17.19], [4.24, -2.04, 17.2], [4.25, -4.15, 17.24], [10.55, 0.08, 17.21], [6.32, -6.23, 17.24], [6.34, 4.28, 17.18], [2.16, -2.0, 17.2], [8.44, 2.17, 17.19], [8.48, 0.07, 17.2], [8.45, -2.03, 17.18], [10.55, -2.0, 17.18], [4.24, 2.18, 17.17], [6.33, 2.16, 17.18], [6.35, 0.07, 17.18], [1.28, 0.17, 23.03], [7.56, -2.98, 23.0], [4.41, -2.96, 23.04], [4.41, 0.17, 22.95], [4.42, 3.3, 22.99], [10.7, 0.17, 23.18], [7.54, 0.17, 22.99], [7.56, 3.31, 23.01], [3.26, 2.12, 0.98], [9.54, -1.05, 0.99], [6.4, -1.02, 0.98], [6.39, 2.11, 0.98], [6.4, 5.25, 1.0], [6.41, -4.17, 1.0], [9.53, 2.13, 1.01], [3.25, -1.03, 0.99], [4.84, 3.67, 2.53], [11.14, 0.52, 2.59], [7.98, 0.52, 2.53], [7.98, 3.68, 2.55], [1.69, 0.52, 2.54], [7.99, -2.62, 2.54], [4.83, -2.62, 2.55], [4.84, 0.52, 2.52], [9.58, 2.08, 4.16], [3.28, -1.07, 4.15], [6.43, 5.22, 4.14], [6.44, -4.22, 4.14], [6.43, -1.06, 4.15], [6.43, 2.08, 4.16], [3.29, 2.08, 4.14], [9.58, -1.07, 4.15], [4.86, -2.66, 5.71], [4.87, 0.48, 5.72], [1.72, 0.48, 5.68], [8.02, -2.65, 5.69], [8.02, 0.49, 5.7], [8.03, 3.64, 5.72], [4.87, 3.63, 5.7], [11.16, 0.48, 5.71], [6.45, -1.07, 7.31], [6.48, 2.02, 7.32], [3.35, 2.07, 7.3], [9.6, -1.14, 7.31], [9.64, 2.03, 7.32], [3.32, -1.09, 7.32], [6.48, 5.14, 7.26], [6.48, -4.23, 7.24], [8.02, 0.5, 8.86], [8.15, 3.72, 8.92], [4.93, 3.54, 8.87], [11.32, 0.3, 8.76], [5.0, -2.8, 8.79], [4.81, 0.43, 8.95], [1.62, 0.6, 8.73], [7.97, -2.72, 8.8], [10.33, 1.29, 10.69], [2.28, -0.09, 11.01], [6.38, 4.79, 10.6], [6.61, -4.08, 10.59], [6.38, -0.55, 10.64], [8.04, 2.22, 10.91], [3.72, 2.08, 10.62], [4.0, -2.03, 10.95], [9.27, -1.35, 10.7]]}, "run_times": ["search for forms and paths on the learned potential PET-MAD, 22 runs (127 to 146 atoms): 2 to 2,802 s each on 8 vCPUs (AMD EPYC, AMD EPYC 9755, Intel Xeon).", "search for forms and paths on the learned potential PET-MAD, 3 runs (145 to 147 atoms): 63 to 7,354 s each on 16 vCPUs (AMD EPYC, AMD EPYC 9755).", "force constants on the learned potential PET-MAD, from which DFT's optimiser starts, 12 runs (145 to 146 atoms): 46 to 338 s each on 8 vCPUs (AMD EPYC, AMD EPYC 9755, Intel Xeon).", "r²SCAN relaxations of forms, paths and saddles in the DFT code, 18 runs (145 to 146 atoms): 16 to 400 s each on one H100.", "r²SCAN single point, with a search for lower electronic states, in the DFT code, 10 runs (127 to 146 atoms): 36 to 62 s each on one H100.", "PBEsol stresses of the perfect crystal, for its lattice, in the DFT code (1 atoms): 5 s on 16 vCPUs (AMD EPYC).", "PBEsol single point, with a search for lower electronic states, in the DFT code, 6 runs (127 to 146 atoms): 25 to 41 s each on one H100.", "RPBE stresses of the perfect crystal, for its lattice, in the DFT code (1 atoms): 4 s on 16 vCPUs (AMD EPYC).", "RPBE single point, with a search for lower electronic states, in the DFT code, 6 runs (127 to 146 atoms): 19 to 31 s each on one H100.", "r²SCAN single point, with a search for lower electronic states, in the DFT code (146 atoms): 46 s on one H200.", "PBEsol single point, with a search for lower electronic states, in the DFT code (146 atoms): 37 s on one H200.", "RPBE single point, with a search for lower electronic states, in the DFT code (146 atoms): 33 s on one H200.", "r²SCAN relaxations of forms, paths and saddles in the DFT code, 5 runs (127 to 128 atoms): 522 to 2,271 s each on 8 vCPUs (AMD EPYC 9755).", "r²SCAN single point, with a search for lower electronic states, in the DFT code (128 atoms): 387 s on 16 vCPUs (AMD EPYC).", "PBEsol single point, with a search for lower electronic states, in the DFT code (128 atoms): 217 s on 16 vCPUs (AMD EPYC).", "RPBE single point, with a search for lower electronic states, in the DFT code (128 atoms): 160 s on 16 vCPUs (AMD EPYC)."]}